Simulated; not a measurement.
{"formula": "Ti3Sb2", "space_group": "Pnma", "property": "orbital make-up of the electronic states", "method": {"name": "r²SCAN, with Löwdin's projections of the states", "program": "our DFT code", "known_error": "In our tests on 61 crystals, our DFT code and VASP agreed within 0.05 eV on a centre and 1 point on a share nine times in ten, but another choice of orbitals often changes a share by 10 to 60% of itself, and typically moves a centre by 0.1 eV, or by 0.3 for an early metal's d and 0.7 for a metal's p."}, "notes": ["Our DFT code projects the states on free atoms' orbitals, made orthogonal by Löwdin's method, and our own script averages over energy, so counts and shares are approximate.", "A shell's centre is the mean energy of the middle 80% of its filled states, over all its element's atoms, and its marks are the means around their 10% and 90% points. Its count includes its share of the bonds, so a formally empty shell has one too.", "Energies are from the Fermi level, and states are counted down to −17 eV. A shell may have gaps between its marks, so its centre is a mean and needn't be a level. Weight in a distant band can pull a mark far out, and the centre too.", "Densities of states are of both spins, and are converged to about 5%, except beside narrow peaks and in dips. Those at the Fermi level are averaged over about 0.1 eV, so beside a steep edge they take in its tail.", "The rest of the states lies in shells that aren't named, such as most elements' outer s, or in no orbital, as between the atoms. Most metals' empty p shells aren't projected on, so their neighbours' counts and shares take in part of that weight.", "These states are calculated without spin–orbit coupling, which would split Sb 5p.", "The remaining notes are on the crystal's structure and ground state.", "r²SCAN can give a metal moments that are too large, or that the real one lacks, and can choose the wrong order."], "values": {"filled_shells": {"Ti 3d": {"electrons_per_atom": 3.0, "centre_eV": -1.65, "lower_mark_eV": -4.6, "upper_mark_eV": -0.4}, "Sb 5s": {"electrons_per_atom": 1.6, "centre_eV": -10.18, "lower_mark_eV": -11.1, "upper_mark_eV": -7.9}, "Sb 5p": {"electrons_per_atom": 3.8, "centre_eV": -3.53, "lower_mark_eV": -5.3, "upper_mark_eV": -1.9}}, "states_at_the_fermi_level_per_eV_per_atom": 0.53, "mean_states_per_eV_per_atom_in_ranges_from_the_fermi_level": {"−1.5 to 0 eV": 0.81, "−0.3 to 0 eV": 0.45, "0 to 0.3 eV": 0.61, "0 to 1.5 eV": 1.13}, "shares_at_the_fermi_level_percent": {"Ti 3d": 88, "Sb 5p": 6, "the rest": 6}, "states_at_the_fermi_level_per_eV_per_atom_of_its_element": {"Ti 3d": 0.77, "Sb 5s": 0.006, "Sb 5p": 0.075}}, "structure": {"cell": {"a": 10.712, "b": 3.841, "c": 9.757}, "sites": [["Ti", "4c", 0.0414, 0.25, 0.1189], ["Ti", "4c", 0.2116, 0.25, 0.7856], ["Ti", "4c", 0.3632, 0.25, 0.0876], ["Sb", "4c", 0.3045, 0.25, 0.4948], ["Sb", "4c", 0.4669, 0.25, 0.8258]], "relaxed_in": "r²SCAN", "starting_structure": "a guess, made by putting other elements into a known structure and scaling its cell"}, "ground_state": {"method": "r²SCAN", "program": "our DFT code", "energy_above_hull_meV_per_atom": 28, "magnetic_order": "antiferromagnetic"}, "notes_on_the_results": {"notes": ["Within 1.5 eV of the Fermi level the density of states, per eV and atom and averaged over about 0.1 eV, is highest (1.98) at +1.40 eV. Within 1.5 eV of the Fermi level it is lowest (0.22) at the lower end of that range."]}, "run_times": {"this_property": ["Our DFT code, r²SCAN single point with density of states (20 atoms, 144 k-points, 714-point k-mesh for the density of states, spin-polarised): 11 min on 16 vCPUs (Intel Xeon)."]}}